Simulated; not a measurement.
{"material": "P4/mmm TiAl(001) on Cmce Ba₂PdF₆(100)", "family": "metals on semiconductors and insulators", "design": {"substrate": "Ba2PdF6", "film": "TiAl", "fit": 1}, "method": "One abrupt interface between two stoichiometric slabs in vacuum, at 0 K, with the film strained to the substrate. Indices are on the axes of each space group's standard setting. Each crystal was relaxed beforehand in r²SCAN+rVV10 in VASP. The learned potential PET-MAD ranked its faces and endings, and with D3 chose the arrangement, and but for magnetic metals and some other magnets set the film's thinning and inner displacements and each slab's far face, which DFT holds as they are. r²SCAN+rVV10 in our DFT code (PAW, 480 eV, dipole correction) relaxed up to 6 Å on each side of the interface, and the same atoms of each slab alone, for up to three pairs of endings. The values are those of the pair with the highest work of separation less the cost of its two cuts, which is the potential's less what the bare slabs gain in DFT. Band edges are those of the unstrained bulk crystals in HSE06, plus any spin–orbit shift from r²SCAN in VASP, lined up by the atoms' potentials in each slab's middle, and followed to the interface along any field there.", "check_against_measurements": {"summary": "The barriers were compared with published measurements on 249 pairs, whatever face was measured and with a pair's two barriers related by its measured gap, and were 0.45 eV off for electrons and 0.53 for holes (root mean square), with the largest misses on wide gaps. Their differences between two substrates under one metal beat predicting none, though for electrons only narrowly without the gaps of over 5 eV, but those between two metals on one substrate didn't: they were 0.44 eV off against 0.38, though 70% of those measured at 0.2 eV or more had the right sign. The works were compared with those of 62 pairs, mostly from liquid drops on ceramics or glass and then raised by 28% (the median by which the solid metals' calculated surface energies exceed their liquids' measured surface tensions), and were 0.76 J/m² too high on average, most of all on nitrides, SiC and diamond, and their differences were worse than predicting none (1.04 against 0.54 J/m²). The dipole is unchecked. Where two metals' barriers were calculated to differ by 0.65 eV or more, the measured difference was typically a third of that, so a ranking of metals is the calculation's, and may not hold in real contacts. The 25 electron barriers that were calculated at 0.6 eV or less, with 1.5 eV or more for holes, were 0.5 eV too low on average. About a fifth of the library was added after this comparison: most of its magnets, ordered alloys and semimetals, every crystal of over 24 atoms, and those with Pr, Nd or a noble gas. Eleven electron barriers with those metals, seven of them Cr's, were then 0.77 eV off, or 0.43 without Cr on BN, which was 2.2 eV too low. Three more were stopped unfinished.", "properties": {"electron barrier": {"bar": "missed, with an error in a change of substrate of 0.63 eV, against a bar of 0.40 and 1.31 for predicting no change", "least_change_taken_as_resolved": "0.65 eV"}, "hole barrier": {"bar": "missed, with an error in a change of substrate of 0.80 eV, against a bar of 0.40 and 1.71 for predicting no change", "least_change_taken_as_resolved": "0.8 eV"}}, "failed": {"a barrier's change between two metals on one substrate": "an error of 0.44 eV, against a bar of 0.40 and 0.38 for predicting no change", "work of separation": "an error in a change of 1.04 J/m², against a bar of 0.45 and 0.54 for predicting no change"}}, "known_limit": "Against measurements of liquid metals on crystals with a gap, this method's works of separation did worse than predicting no change. They are those of ideal, clean faces, and can be many times the measured ones, above all on diamond, SiC and nitrides. Our DFT code often warns that a k-mesh, which is shifted off Γ, lacks the crystal's symmetry. For 107 bulk crystals with that warning, the HSE06 gaps were within 0.1 eV of VASP's. Its effect on the slabs is untested.", "warnings": ["Nothing tests how far the two crystals would react in time, or whether this interface could be grown. Other faces, endings or oxygen contents can give very different values."], "caution": "Some of these results are doubtful; see the notes after them.", "substrate": {"formula": "Ba2PdF6", "space_group": "Cmce", "lattice_lengths_A": [17.05, 6.141, 6.14], "face": "(100)", "cells_in_the_ending": 1, "outer_planes_before_relaxing": "F₂, Ba₂ at 1.5 Å, F₄ at 2.9 Å (the cut goes through a plane of F₄, and leaves it partly filled, with F₂)", "on_the_relaxed_bare_face": "each element's outermost atom lies at a depth of 0.0 Å for F, 1.2 Å for Ba and 3.9 Å for Pd", "hse06_gap_eV": 4.02, "r2scan_rvv10_gap_without_spin_orbit_coupling_eV": 2.19, "spin_orbit_coupling_included": true, "bare_ionisation_energy_eV": 7.82, "bare_electron_affinity_eV": 3.79}, "film": {"formula": "TiAl", "space_group": "P4/mmm", "lattice_lengths_A": [2.806, 2.806, 4.061], "face": "(001)", "cells_in_the_ending": 1, "outer_planes_before_relaxing": "Ti, Al at 2.0 Å", "on_the_relaxed_bare_face": "each element's outermost atom lies at a depth of 0.0 Å for Ti and 2.0 Å for Al", "note": "The lattice lengths are the unstrained crystal's, and the bare levels the strained film's.", "bare_work_function_eV": 4.63}, "fit": "5 cells of TiAl(001) on 1 of Ba₂PdF₆(100), with [2-10] along [001], in 37.7 Å² and 84 atoms; the film is strained by −2.1% and −2.1% in the plane and +2.4% along its normal", "values": {"electron_barrier_eV": 1.25, "hole_barrier_eV": 2.78, "work_of_separation_J_per_m2": 1.58, "shortest_distance_across_A": 1.92, "interface_dipole_eV": -0.41}, "standard_errors": {"work_of_separation_J_per_m2": 0.09, "interface_dipole_eV": 0.18, "shortest_distance_across_A": 0.07}, "definitions": {"electron_barrier_eV": "The substrate's conduction edge less the Fermi level.", "hole_barrier_eV": "The Fermi level less the substrate's valence edge.", "work_of_separation_J_per_m2": "The energy to part the interface into two relaxed slabs, with the film still strained.", "shortest_distance_across_A": "The shortest distance between an atom of the substrate and one of the film.", "interface_dipole_eV": "How far joining raises the film's levels against the substrate's, from where a common vacuum level puts them.", "standard_errors": "Rough allowances for tied endings, a field in a slab, charge in r²SCAN's bands or a semimetal's gap on the k-mesh. They aren't statistical, and leave out the method's own error."}, "search": ["the learned potential PET-MAD, with D3's dispersion, relaxed 32 placings of 2 pairs of endings, and has a work of separation of 1.57 J/m² for this one", "Ba₂PdF₆ ends, before relaxing and in one cell of its face, in F₂, Ba₂ at 1.5 Å, F₄ at 2.9 Å (the cut goes through a plane of F₄, and leaves it partly filled, with F₂)", "TiAl ends, before relaxing and in one cell of its face, in Ti, Al at 2.0 Å"], "other_endings": ["in the same DFT with TiAl ending in Al, Ti at 2.0 Å, which ranks 0.22 J/m² behind: electron barrier 1.24 eV, hole barrier 2.78 eV, dipole −0.76 eV and work of separation 1.40 J/m², with a bare work function of 4.27 eV for TiAl and Al–F nearest across (its joined cell's furthest atom, of F, moved 0.84 Å)", "another pair of endings ties with the first, in this ranking or in the potential's alone, so its values could have come first"], "bonding": "shortest distance across 1.92 Å (Ti–F, the film's atom first); contacts within 1.17 times their covalent radii and 0.7 Å of both atoms' shortest: Ti–F 8.0 per nm² at 1.92–2.10 Å, Ti–Ba 5.3 per nm² at 3.94–4.26 Å", "structure": {"cell_A": [[6.14, 0.0, 0.0], [0.0, 6.141, 0.0], [0.0, 0.0, 50.4]], "symbols": "F F Ba Ba F F F F Pd Pd F F F F Ba Ba F F F F Ba Ba F F F F Pd Pd F F F F Ba Ba F F F F Ba Ba F F F F Pd Pd F F F F Ba Ba F F Al Ti Al Ti Al Ti Al Ti Al Ti Al Ti Al Ti Al Ti Al Ti Al Ti Al Ti Al Ti Al Ti Al Ti Al Ti", "substrate_atoms": 54, "positions_from_the_learned_potential_A": [[4.66, 4.65, 6.57], [1.49, 1.49, 6.56], [3.07, 6.14, 7.79], [0.01, 3.07, 7.79], [4.07, 4.06, 9.2], [5.14, 1.0, 9.13], [2.09, 2.08, 9.19], [1.0, 5.14, 9.13], [3.07, 3.07, 10.57], [0.0, 0.0, 10.54], [2.08, 2.09, 11.96], [0.99, 5.16, 11.96], [4.06, 4.05, 11.96], [5.15, 0.98, 11.96], [3.07, 0.0, 13.29], [0.0, 3.07, 13.29], [4.6, 1.57, 14.82], [1.53, 1.5, 14.82], [1.53, 4.57, 14.82], [4.6, 4.64, 14.82], [3.07, 3.07, 16.34], [0.0, 0.0, 16.34], [4.06, 0.98, 17.67], [5.15, 4.05, 17.67], [2.08, 5.16, 17.67], [0.99, 2.09, 17.67], [3.07, 0.0, 19.08], [0.0, 3.07, 19.08], [2.08, 5.16, 20.48], [0.99, 2.09, 20.48], [4.06, 0.98, 20.48], [5.15, 4.05, 20.48], [3.07, 3.07, 21.81], [0.0, 0.0, 21.81], [4.6, 4.64, 23.34], [1.53, 4.57, 23.34], [1.53, 1.5, 23.34], [4.6, 1.57, 23.34], [3.07, 0.0, 24.87], [0.0, 3.07, 24.87], [4.04, 4.05, 26.25], [5.14, 0.99, 26.28], [2.07, 2.06, 26.29], [1.0, 5.15, 26.29], [3.07, 3.07, 27.65], [0.01, 0.02, 27.67], [2.14, 2.1, 29.17], [1.04, 5.19, 29.13], [4.05, 4.07, 29.1], [5.15, 1.01, 29.13], [3.12, 6.14, 30.23], [0.02, 3.11, 30.14], [0.97, 1.31, 32.05], [5.29, 5.22, 31.54], [1.01, 4.42, 43.84], [1.62, 0.13, 41.86], [1.01, 4.43, 39.77], [1.61, 0.13, 37.71], [0.99, 4.44, 35.64], [1.63, 0.18, 33.64], [2.24, 1.97, 43.84], [2.85, 3.81, 41.86], [2.24, 1.97, 39.77], [2.86, 3.82, 37.69], [2.22, 1.98, 35.66], [2.82, 3.84, 33.73], [4.69, 3.2, 43.84], [5.31, 5.04, 41.86], [4.69, 3.2, 39.77], [5.31, 5.04, 37.73], [4.71, 3.22, 35.65], [5.29, 4.96, 33.44], [5.92, 0.74, 43.84], [0.4, 2.58, 41.86], [5.92, 0.74, 39.77], [0.4, 2.59, 37.71], [5.93, 0.71, 35.64], [0.42, 2.52, 33.66], [3.46, 5.65, 43.84], [4.08, 1.35, 41.86], [3.47, 5.65, 39.77], [4.08, 1.35, 37.68], [3.48, 5.64, 35.65], [4.08, 1.39, 33.81]], "relaxed_positions_A": [[4.66, 4.65, 6.57], [1.49, 1.49, 6.56], [3.07, 6.14, 7.79], [0.01, 3.07, 7.79], [4.07, 4.06, 9.2], [5.14, 1.0, 9.13], [2.09, 2.08, 9.19], [1.0, 5.14, 9.13], [3.07, 3.07, 10.57], [0.0, 0.0, 10.54], [2.08, 2.09, 11.96], [0.99, 5.16, 11.96], [4.06, 4.05, 11.96], [5.15, 0.98, 11.96], [3.07, 0.0, 13.29], [0.0, 3.07, 13.29], [4.6, 1.57, 14.82], [1.53, 1.5, 14.82], [1.53, 4.57, 14.82], [4.6, 4.64, 14.82], [3.07, 3.07, 16.34], [0.0, 0.0, 16.34], [4.06, 0.98, 17.67], [5.15, 4.05, 17.67], [2.08, 5.16, 17.67], [0.99, 2.09, 17.67], [3.07, 0.0, 19.08], [0.0, 3.07, 19.08], [2.08, 5.16, 20.48], [0.99, 2.09, 20.48], [4.06, 0.98, 20.48], [5.15, 4.05, 20.48], [3.07, 3.07, 21.81], [0.0, 0.0, 21.81], [4.6, 4.64, 23.34], [1.53, 4.57, 23.34], [1.53, 1.5, 23.34], [4.6, 1.57, 23.34], [3.07, 0.0, 24.87], [0.0, 3.07, 24.87], [4.04, 4.05, 26.19], [5.12, 1.01, 26.23], [2.04, 2.04, 26.25], [1.0, 5.14, 26.22], [3.05, 3.08, 27.63], [0.01, 0.03, 27.64], [2.1, 2.12, 29.16], [1.08, 5.21, 29.11], [4.04, 4.13, 29.08], [5.14, 1.06, 29.12], [3.11, 6.19, 30.24], [-0.01, 3.16, 30.12], [0.92, 1.28, 32.07], [5.28, 5.26, 31.56], [1.02, 4.4, 43.88], [1.64, 0.1, 41.9], [1.02, 4.4, 39.81], [1.62, 0.1, 37.76], [1.0, 4.41, 35.67], [1.64, 0.14, 33.68], [2.25, 1.94, 43.88], [2.86, 3.79, 41.9], [2.25, 1.95, 39.81], [2.87, 3.79, 37.74], [2.23, 1.95, 35.7], [2.86, 3.79, 33.75], [4.7, 3.17, 43.88], [5.32, 5.01, 41.9], [4.71, 3.17, 39.81], [5.32, 5.01, 37.81], [4.73, 3.2, 35.68], [5.3, 4.97, 33.46], [5.93, 0.72, 43.88], [0.41, 2.56, 41.9], [5.93, 0.72, 39.81], [0.41, 2.57, 37.77], [5.94, 0.69, 35.68], [0.44, 2.51, 33.66], [3.48, 5.63, 43.88], [4.09, 1.33, 41.9], [3.48, 5.63, 39.81], [4.1, 1.32, 37.72], [3.48, 5.61, 35.68], [4.08, 1.34, 33.83]], "largest_force_eV_per_A": 0.034}, "notes_on_the_results": {"warnings": ["Ba₂PdF₆'s bare levels, and so the dipole, are those of its partly filled plane, and may be far from a real surface's. So may the line-up, where the crystals hardly bond."]}, "run_times": ["structure search with the learned potential PET-MAD and D3 (84 atoms): 219 s on 16 vCPUs (AMD EPYC).", "r²SCAN+rVV10 potentials and edges of a bulk crystal in our DFT code (18 atoms): 8 s on 16 vCPUs (AMD EPYC).", "HSE06 band edges of a bulk crystal in our DFT code (18 atoms): 13 s on 16 vCPUs (AMD EPYC).", "r²SCAN+rVV10 relaxation of a slab in our DFT code, 5 runs (30 to 84 atoms): 37 to 453 s each on 16 vCPUs (AMD EPYC).", "r²SCAN+rVV10 single point of a slab in our DFT code, 5 runs (30 to 84 atoms): 30 to 595 s each on 16 vCPUs (AMD EPYC, Intel Xeon)."]}